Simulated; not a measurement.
{"formula": "AuCrS4", "space_group": "P2/m", "property": "effective masses", "method": {"name": "r²SCAN without spin–orbit coupling or phonons, as the bare bands' conductivity masses, averaged over each edge's carriers at 300 K", "program": "The DFT code and BoltzTraP2 26.3.1", "known_error": "We have no test on magnets, whose masses depend strongly on the functional."}, "notes": ["A carrier's mass is the harmonic mean over directions.", "The distance to the next band is the least at one k-point, among the states within 0.1 eV of the edge.", "Spin–orbit coupling on its heavy atoms can change the masses markedly.", "The moments are held in their order, which a real crystal may have lost at 300 K. Another order, even of nearly the same energy, can halve or double a heavy mass.", "The remaining notes are on the crystal's structure and ground state.", "r²SCAN can choose the wrong magnetic order, or give one to a crystal that really has none."], "caution": "Some of these results are doubtful; see the notes after them.", "values": {"electron_mass_mₑ": 0.5, "electron_masses_by_direction_mₑ": {"along b": 0.32, "along [10−1]": 0.37, "at 21° from [101]": 6.3}, "electron_density_of_states_mass_mₑ": 1.3, "effective_density_of_conduction_states_at_300_K_per_cm3": 3.6e+19, "distance_to_the_next_conduction_band_of_its_spin_eV": 0.04, "hole_mass_mₑ": 0.59, "hole_masses_by_direction_mₑ": {"at 4° from a": 0.41, "along b": 0.64, "at 4° from the normal to the ab plane": 0.95}, "hole_density_of_states_mass_mₑ": 0.6, "effective_density_of_valence_states_at_300_K_per_cm3": 1.2e+19, "distance_to_the_next_valence_band_of_its_spin_eV": 0.72}, "structure": {"cell": {"a": 4.74, "b": 3.534, "c": 6.994, "beta": 91.5}, "sites": [["Au", "1a", 0, 0, 0], ["Cr", "1f", 0, 0.5, 0.5], ["S", "2m", 0.3203, 0, 0.4095], ["S", "2n", 0.1964, 0.5, 0.8207]], "relaxed_in": "r²SCAN", "starting_structure": "a guess, made by putting other elements into another crystal's structure, and relaxing or resizing it with learned potentials"}, "ground_state": {"method": "r²SCAN", "program": "dft", "energy_above_hull_meV_per_atom": 53, "magnetic_order": "antiferromagnetic"}, "notes_on_the_results": {"notes": ["The gap of these bands, 0.23 eV, is well under HSE06's, 0.82, but HSE06 can overstate the gaps of such compounds, so either may be the nearer.", "The real crystal may be a metal, without these band edges.", "The magnetic cell is twice as large as the crystal's primitive cell. That folds the bands, so the next band can be the same one, brought from another wavevector.", "The remaining notes are on the crystal's structure and ground state.", "Calculated moments can open a gap as narrow as this crystal's in one that is really a metal, as r²SCAN's do in TaSe₂, though a real gap may also be wider."]}, "run_times": {"this_property": ["r²SCAN single point with band energies, 6 runs (12 atoms, 168 k-points, spin-polarised): from 12 s (bands at 1 k-point) to 60 s (bands at 258 k-points) on 16 vCPUs (AMD EPYC), summing to 3.0 min.", "BoltzTraP2, band interpolation and Boltzmann transport (12 atoms, 6 bands, 585 irreducible k-points): 6 s on 4 vCPUs (AMD EPYC).", "Together these used 49 vCPU-minutes."]}}